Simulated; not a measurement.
{"formula": "FrIBr2", "space_group": "R-3m", "property": "Bader charges", "method": {"name": "r²SCAN+rVV10, with Bader's analysis of the density", "program": "our DFT code", "known_error": "In our tests on over 100 crystals, our DFT code's and VASP's mean charges of an element differed by 0.01 e in the median, and by about 0.3 e at most, in perchlorates, where our DFT code's match a calculation with all the electrons."}, "notes": ["A Bader charge is not an oxidation state: in a salt it's usually smaller, and in an alloy it also counts how the atoms share the space.", "Our own script averages the atoms' charges, and gives any maximum of the density on a bond between two like atoms of a non-metal or metalloid to those atoms.", "The values leave out spin–orbit coupling.", "The remaining notes are on the crystal's structure and ground state.", "Nearly all the compounds of Fr from which the hull is built are copies of like elements' compounds, so a missing competing phase is likelier than usual.", "The gap of a halide in r²SCAN+rVV10 is typically 25 to 35% too narrow, by our tests.", "With spin–orbit coupling a gap in r²SCAN+rVV10 is usually too narrow, so it needn't be nearer the real one than the gap without."], "values": {"mean_charges_e": {"Fr": 0.87, "I": 0.15, "Br": -0.51}, "mean_basin_volumes_Å3": {"Fr": 42.2, "I": 41.6, "Br": 37.2}}, "structure": {"cell": {"a": 6.524, "c": 12.875}, "sites": [["Fr", "3a", 0, 0, 0], ["I", "3b", 0, 0, 0.5], ["Br", "6c", 0, 0, 0.2893]], "relaxed_in": "r²SCAN+rVV10", "starting_structure": "a guess, made by putting other elements into another crystal's structure, with its cell estimated from like compounds, by learned potentials and a fit to DFT's volumes"}, "ground_state": {"method": "r²SCAN+rVV10", "program": "our DFT code", "energy_above_hull_meV_per_atom": 0, "magnetic_order": "none"}, "run_times": {"this_property": ["Our DFT code, r²SCAN+rVV10 single point with Bader charges (4 atoms, 7×7×7 k-mesh): 28 s on 4 vCPUs (Intel Xeon)."]}}